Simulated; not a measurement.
{"property": "how strain changes a point defect's energies", "host": "bixbyite In2O3", "formula": "In2O3", "defect": "N on a site of O paired with a vacancy of O", "symbol": "N_O–v_O", "method": "Plane-wave PAW DFT, in a supercell of 160 sites with one k-point away from Γ, Gaussian smearing of 0.01 eV and no symmetry, at 0 K and without vibrations, dispersion or spin–orbit coupling. Each charge starts from its own lowest site, structure and spin, which a search of many sites, rebonded shapes and random moves had found in r²SCAN and HSE06, without strain and with an older build. HSE06 relaxed the atoms to 0.005 eV/Å without strain, and to 0.01 at each strain of the series. DD-r²SCAN and r²SCAN each moved the atoms again, without strain. Each method has its own lattice and elastic constants, and its cutoff's middle is 510 eV in HSE06, 570 eV in DD-r²SCAN and 570 eV in r²SCAN. DD-r²SCAN is a dielectric-dependent global hybrid on r²SCAN, whose 23.2% of exact exchange is the inverse of r²SCAN's optical permittivity. Each relaxed cell was searched for lower electronic states. A strained one starts from the unstrained structure and magnetic order, so another form may come lower under strain. Dipoles come from the stress less the perfect supercell's, averaged over the defect's own symmetry. Charged formation energies have Kumagai and Oba's correction, with r²SCAN's static permittivity and its slope in the strain. Their dipoles take the band edge's own slope, in place of the program's estimated offset.", "known_error": "Against measurements, and as a share of their mean size, HSE06 missed the volumes of 12 dopants in Si, Ge, GaAs and diamond by 20% on average, the pressure shifts of 16 levels in Si, Ge, GaAs and InP by 19%, and the traceless dipoles of 6 defects in Si and diamond by 26%, with every clear sign right. Most of those levels' shifts are largely the band's own. No other host was checked, and so no oxide or nitride.", "definitions": "Strain and stress are positive in tension. The conventional cell's a lies along x and its b in the plane of x and y, and tensors are listed as xx, yy, zz, yz, xz and xy. The elastic dipole is minus the formation energy's slope in the strain, with the atoms' chemical potentials fixed. The relaxation volume is that energy's slope in the pressure, where 1 Å³ is 6.24 meV/GPa. It's the crystal's change of volume at a fixed number of sites. An atom's listed neighbours are only its nearest, and may leave out bonds that are over about a tenth longer. So these volumes and the series leave out the new site that a vacancy's atom may take elsewhere, which its formation volume and enthalpy would include. A charged defect's values depend on where its electrons go, and have the Fermi level tied to the valence band's top unless they name the conduction band. Where a strain splits either edge, dipoles and slopes take its mean, while the series takes the highest valence state and the lowest conduction one. Under biaxial strain the crystal is a film on the named plane with a free face, and under uniaxial stress a bar along the named direction with free sides, both by linear elasticity. Slopes are for the printed orientation under each equivalent plane or direction. The series takes at each sign the one that lowers the energy most, as if the defect could turn. The values hold only for the printed form and its copies under the host's symmetry. Any form on an unlike site or along an unlike bond wasn't strained, though it can lie close in energy and have slopes of the other sign.", "notes": ["By the search it can also take the charge +4 and +6, at which it wasn't strained."], "host_crystal": {"space_group": "Ia-3", "a_b_c_Å": {"HSE06": [10.139, 10.139, 10.139], "DD-r²SCAN": [10.079, 10.079, 10.079], "r²SCAN": [10.157, 10.157, 10.157]}, "volume_per_atom_Å3": {"HSE06": 13.03, "DD-r²SCAN": 12.8, "r²SCAN": 13.1}, "bulk_modulus_GPa": {"HSE06": 171, "DD-r²SCAN": 186, "r²SCAN": 169}, "elastic_constants_in_HSE06_GPa": {"C11": 260, "C12": 127, "C44": 67}, "band_gap_eV": {"HSE06": 2.64, "DD-r²SCAN": 3.67, "r²SCAN": 1.67}, "gap_under_pressure_meV_per_GPa": {"HSE06": 37.1, "DD-r²SCAN": 35.6, "r²SCAN": 33.7}, "dipole_to_add_per_unit_charge_for_the_conduction_band_in_HSE06_eV": [6.3, 6.3, 6.3, 0.0, 0.0, 0.0]}, "states": [{"charge": 1, "net_spin_μB": 0, "structure_in_HSE06": {"point_group_within_0.1_Å": "1", "in_words": "One N has 4 In at 2.09 to 2.22 Å, and lies 0.23 Å from a site of O, which in the perfect crystal has 4 neighbours at a mean 2.18 Å. A site of O, which in the perfect crystal has 4 neighbours at a mean 2.18 Å, is empty, with 4 In at 2.29 to 2.48 Å from its middle.", "nearest_atoms_Å": ["N 0.22 1.27 0.03", "In -1.22 0.41 -1.22", "In 1.09 0.01 1.46", "In 1.34 2.40 -1.45", "In -1.14 2.41 1.36", "In -1.22 -2.73 1.55", "In 1.55 -2.77 -0.89"]}, "Bader_charges_and_volumes_in_HSE06": "N -1.51 e and 15.7 Å³; the perfect host's In +1.97 e and 12.1 Å³; the perfect host's O -1.32 e and 13.6 Å³", "elastic_dipole_eV": {"HSE06": [5.7, 3.3, 4.6, -0.9, -1.3, -0.7], "DD-r²SCAN": [6.0, 3.4, 4.9, -0.8, -1.4, -0.5], "r²SCAN": [5.7, 3.3, 4.7, -0.6, -1.3, -0.5]}, "relaxation_volume_Å3": {"HSE06": 4.3, "DD-r²SCAN": 4.1, "r²SCAN": 4.3}, "relaxation_volume_with_the_Fermi_level_at_the_conduction_band_Å3": {"HSE06": 10.2, "DD-r²SCAN": 9.8, "r²SCAN": 9.7}, "slopes_of_the_formation_energy": {"meV_per_%_of_biaxial_strain": {"(0 0 1)": {"HSE06": -46, "DD-r²SCAN": -45, "r²SCAN": -43}, "(0 1 0)": {"HSE06": -71, "DD-r²SCAN": -74, "r²SCAN": -71}, "(1 0 0)": {"HSE06": -23, "DD-r²SCAN": -23, "r²SCAN": -23}}, "meV_per_%_of_strain_under_uniaxial_stress": {"[1 1 0], [1 0 1]": {"HSE06": -7, "DD-r²SCAN": -8, "r²SCAN": -8}, "[1 -1 0]": {"HSE06": -24, "DD-r²SCAN": -22, "r²SCAN": -21}, "[1 0 -1]": {"HSE06": -41, "DD-r²SCAN": -45, "r²SCAN": -41}, "[0 1 -1]": {"HSE06": -19, "DD-r²SCAN": -18, "r²SCAN": -16}, "[0 1 1]": {"HSE06": 3, "DD-r²SCAN": 2, "r²SCAN": 0}}}}], "agreement_of_the_methods": "Each of the defect's volumes and slopes has 3 methods. Of the 8 that aren't close to zero, they agree on every sign, and their range is a median 6% of the largest size.", "series_in_HSE06": {"hydrostatic_pressure": {"volume_change_%": [-1.5, 0.0, 1.5], "pressure_GPa": [2.66, 0.0, -2.47], "band_gap_eV": [2.734, 2.637, 2.543], "charge_+1": {"change_in_formation_energy_meV": [65, 0, -70], "the_same_at_the_conduction_band_meV": [161, 0, -164], "mean_distance_from_N_to_its_4_nearest_In_Å": [2.137, 2.148, 2.159], "mean_distance_from_an_empty_site_of_O_to_its_neighbours_Å": [2.356, 2.374, 2.392]}}, "biaxial_strain_on_(0 0 1)_unless_another_is_named": {"strain_%": [-2.0, -1.0, 0.0, 1.0, 2.0], "stress_GPa": [-5.54, -2.7, 0.0, 2.56, 4.99], "volume_change_per_unit_strain": 1.02, "band_gap_eV": [2.72, 2.685, 2.637, 2.558, 2.467], "rise_of_the_valence_top_beyond_its_mean_slope_meV": [38, 15, 0, 13, 33], "charge_+1": {"plane": ["(1 0 0)", "(1 0 0)", null, "(0 1 0)", "(0 1 0)"], "change_in_formation_energy_meV": [52, 30, 0, -65, -139], "the_same_at_the_conduction_band_meV": [135, 78, 0, -145, -310], "mean_distance_from_N_to_its_4_nearest_In_Å": [2.131, 2.14, 2.148, 2.158, 2.167], "mean_distance_from_an_empty_site_of_O_to_its_neighbours_Å": [2.346, 2.36, 2.374, 2.381, 2.389]}}, "uniaxial_stress_along_[1 1 0]_unless_another_is_named": {"strain_%": [-1.0, 0.0, 1.0], "stress_GPa": [-1.81, 0.0, 1.74], "volume_change_per_unit_strain": 0.35, "band_gap_eV": [2.654, 2.637, 2.612], "rise_of_the_valence_top_beyond_its_mean_slope_meV": [5, 0, 3], "charge_+1": {"direction": ["[0 1 1]", null, "[1 0 -1]"], "change_in_formation_energy_meV": [0.0, 0, -39], "the_same_at_the_conduction_band_meV": [17, 0, -65], "mean_distance_from_N_to_its_4_nearest_In_Å": [2.147, 2.148, 2.152], "mean_distance_from_an_empty_site_of_O_to_its_neighbours_Å": [2.374, 2.374, 2.375]}}}, "run_times": ["HSE06 relaxation and search for lower states of the perfect supercell, in the DFT code (160 atoms): 33 s on one H200.", "HSE06 relaxation and search for lower states, in the DFT code (159 atoms): 37 s on one H200.", "HSE06 relaxations and searches for lower states under strain of the perfect supercell, in the DFT code (160 atoms): 53 s on one H100.", "HSE06 relaxations and searches for lower states under strain of the perfect supercell, in the DFT code, 4 runs (160 atoms): 56 to 111 s each on one H200.", "HSE06 relaxations and searches for lower states under strain, in the DFT code (159 atoms): 227 s on one H200.", "DD-r²SCAN relaxation and search for lower states of the perfect supercell, in the DFT code (160 atoms): 50 s on one H100.", "DD-r²SCAN relaxation and search for lower states, in the DFT code (159 atoms): 45 s on one H200.", "r²SCAN relaxation and search for lower states of the perfect supercell, in the DFT code (160 atoms): 91 s on 16 vCPUs (AMD EPYC).", "r²SCAN relaxation and search for lower states, in the DFT code (159 atoms): 136 s on 16 vCPUs (Intel Xeon)."]}